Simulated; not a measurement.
{"formula": "RaSrInSbO6", "space_group": "F-43m", "property": "band gap", "method": {"name": "HSE06, without phonons or spin–orbit coupling, but for the values that name the coupling", "program": "dft", "known_error": "In our tests on 31 oxides and halides of Zn, Cd, Ga, In, Ge, Sn or Sb, HSE06's gap was nearly always narrower than the measured one, by 0.55 eV on average."}, "notes": ["The change that spin–orbit coupling makes to the gap is from HSE06 made self-consistent with it.", "The remaining notes are on the crystal's structure and ground state.", "Nearly all the compounds of Ra from which the hull is built are copies of like elements' compounds, so a missing competing phase is likelier than usual."], "values": {"band_gap_eV": 2.65, "gap_type": "direct", "valence_top_at": "Γ", "conduction_bottom_at": "Γ", "least_direct_gap_eV": 2.65, "band_gap_with_spin_orbit_eV": 2.64, "least_direct_gap_with_spin_orbit_eV": 2.64}, "structure": {"cell": {"a": 8.275}, "sites": [["Ra", "4a", 0, 0, 0], ["Sr", "4b", 0.5, 0.5, 0.5], ["In", "4c", 0.25, 0.25, 0.25], ["Sb", "4d", 0.75, 0.75, 0.75], ["O", "24g", 0.5098, 0.25, 0.25]], "relaxed_in": "r²SCAN", "starting_structure": "a guess, made by putting other elements into another crystal's structure, with its cell estimated from like compounds, by learned potentials and a fit to DFT's volumes"}, "ground_state": {"method": "r²SCAN", "program": "dft", "energy_above_hull_meV_per_atom": 32, "band_gap_eV": 1.69, "band_gap_with_spin_orbit_eV": 1.69, "magnetic_order": "none"}, "run_times": {"this_property": ["HSE06 single point, 2 runs (10 atoms): 8 s (4×4×4 k-mesh) and 10 s (3×3×3 k-mesh) on 16 vCPUs.", "HSE06+SOC single point (10 atoms, 3×3×3 k-mesh): 73 s on 16 vCPUs (Intel Xeon).", "Together these used 24 vCPU-minutes."]}}